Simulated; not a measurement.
{"formula": "La3Pd4Ga4", "space_group": "Immm", "property": "plasma frequency and Fermi velocity", "method": {"name": "r²SCAN", "program": "The DFT code and BoltzTraP2 26.3.1", "known_error": "In our tests on 28 metals, its plasma frequencies missed the measured ones by 13% in the median and were mostly too high, most of all in the magnets Fe and FeSn, at 1.7 and 2.6 times the measured."}, "notes": ["BoltzTraP2 interpolated the bands from 454 irreducible k-points. The sums over the Fermi surface are at 300 K, without spin–orbit coupling. The plasma frequency is Drude's, unscreened. All electrons are taken to have one mean free path λ, which isn't calculated. Correlations that make electrons heavier are left out."], "caution": "The crystal's structure or ground state is in some doubt; see the notes after the results.", "structure": {"cell": {"a": 4.303, "b": 7.28, "c": 14.435}, "sites": [["La", "2a", 0, 0, 0], ["La", "4j", 0.5, 0, 0.3723], ["Pd", "4h", 0, 0.2041, 0.5], ["Pd", "4i", 0, 0, 0.2134], ["Ga", "8l", 0, 0.3087, 0.3261]], "relaxed_in": "r²SCAN", "starting_structure": "a guess, made by putting other elements into another crystal's structure, and relaxing or resizing it with learned potentials"}, "values": {"plasma_frequency_eV": 3.51, "rms_fermi_velocity_1e5_m_per_s": 4.42, "resistivity_times_mean_free_path_1e-16_ohm_m2": 18.8, "lowest_plasma_frequency_eV": 3.19, "highest_plasma_frequency_eV": 3.91, "resistivity_times_mean_free_path_along_best_axis_1e-16_ohm_m2": 15.3, "resistivity_times_mean_free_path_along_worst_axis_1e-16_ohm_m2": 22.0}, "ground_state": {"method": "r²SCAN", "program": "dft", "energy_above_hull_meV_per_atom": 0, "magnetic_order": "none"}, "notes_on_the_results": {"notes": ["The plasma frequency is 3.91 eV along a, 3.39 along b and 3.19 along c, with a root mean square of 3.51. On their own k-mesh, these sums have 0.50 states per eV and atom at the Fermi level.", "The resistivity times λ is 15.3 × 10⁻¹⁶ Ω m² along a, 20.7 along b and 22.0 along c, with a harmonic mean of 18.8.", "The remaining notes are on the crystal's structure and ground state.", "Learned potentials relaxed some other structures of this formula and put them higher, and DFT didn't calculate them, so one may still be lower."]}, "run_times": {"this_property": ["r²SCAN single point with band energies, 5 runs (11 atoms, 192 k-points): from 11 s (bands at 77 k-points) to 32 s (bands at 320 k-points) on 16 vCPUs (AMD EPYC), summing to 1.8 min.", "BoltzTraP2, band interpolation and Boltzmann transport, 3 runs (11 atoms, 7 bands): from 5 s (77 irreducible k-points) to 5 s (454 irreducible k-points) on 4 vCPUs (AMD EPYC), summing to 15 s.", "Together these used 30 vCPU-minutes."]}}